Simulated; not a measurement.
{"material": "Pnma Nb₂C(100) on P6₃mc ZnO(10-10)", "family": "metals on semiconductors and insulators", "design": {"substrate": "ZnO", "film": "Nb2C", "fit": 1}, "method": "One abrupt interface between two stoichiometric slabs in vacuum, at 0 K, with the film strained to the substrate. Indices are on the axes of each space group's standard setting. Each crystal was relaxed beforehand in r²SCAN+rVV10 in VASP. The learned potential PET-MAD ranked its faces and endings, and with D3 chose the arrangement, and but for magnetic metals and some other magnets set the film's thinning and inner displacements and each slab's far face, which DFT holds as they are. r²SCAN+rVV10 in our DFT code (PAW, 480 eV, dipole correction) relaxed up to 6 Å on each side of the interface, and the same atoms of each slab alone, for up to three pairs of endings. The values are those of the pair with the highest work of separation less the cost of its two cuts, which is the potential's less what the bare slabs gain in DFT. Band edges are those of the unstrained bulk crystals in HSE06, plus any spin–orbit shift from r²SCAN in VASP, lined up by the atoms' potentials in each slab's middle, and followed to the interface along any field there.", "check_against_measurements": {"summary": "The barriers were compared with published measurements on 249 pairs, whatever face was measured and with a pair's two barriers related by its measured gap, and were 0.45 eV off for electrons and 0.53 for holes (root mean square), with the largest misses on wide gaps. Their differences between two substrates under one metal beat predicting none, though for electrons only narrowly without the gaps of over 5 eV, but those between two metals on one substrate didn't: they were 0.44 eV off against 0.38, though 70% of those measured at 0.2 eV or more had the right sign. The works were compared with those of 62 pairs, mostly from liquid drops on ceramics or glass and then raised by 28% (the median by which the solid metals' calculated surface energies exceed their liquids' measured surface tensions), and were 0.76 J/m² too high on average, most of all on nitrides, SiC and diamond, and their differences were worse than predicting none (1.04 against 0.54 J/m²). The dipole is unchecked. Where two metals' barriers were calculated to differ by 0.65 eV or more, the measured difference was typically a third of that, so a ranking of metals is the calculation's, and may not hold in real contacts. The 25 electron barriers that were calculated at 0.6 eV or less, with 1.5 eV or more for holes, were 0.5 eV too low on average. About a fifth of the library was added after this comparison: most of its magnets, ordered alloys and semimetals, every crystal of over 24 atoms, and those with Pr, Nd or a noble gas. Eleven electron barriers with those metals, seven of them Cr's, were then 0.77 eV off, or 0.43 without Cr on BN, which was 2.2 eV too low. Three more were stopped unfinished.", "properties": {"electron barrier": {"bar": "missed, with an error in a change of substrate of 0.63 eV, against a bar of 0.40 and 1.31 for predicting no change", "least_change_taken_as_resolved": "0.65 eV"}, "hole barrier": {"bar": "missed, with an error in a change of substrate of 0.80 eV, against a bar of 0.40 and 1.71 for predicting no change", "least_change_taken_as_resolved": "0.8 eV"}}, "failed": {"a barrier's change between two metals on one substrate": "an error of 0.44 eV, against a bar of 0.40 and 0.38 for predicting no change", "work of separation": "an error in a change of 1.04 J/m², against a bar of 0.45 and 0.54 for predicting no change"}}, "known_limit": "Against measurements of liquid metals on crystals with a gap, this method's works of separation did worse than predicting no change. They are those of ideal, clean faces, and can be many times the measured ones, above all on diamond, SiC and nitrides.", "warnings": ["Nothing tests how far the two crystals would react in time, or whether this interface could be grown. Other faces, endings or oxygen contents can give very different values."], "caution": "Some of these results are doubtful; see the notes after them.", "substrate": {"formula": "ZnO", "space_group": "P6_3mc", "lattice_lengths_A": [3.232, 3.232, 5.202], "face": "(10-10)", "cells_in_the_ending": 1, "outer_planes_before_relaxing": "ZnO, ZnO at 0.9 Å, ZnO at 2.8 Å", "on_the_relaxed_bare_face": "each element's outermost atom lies at a depth of 0.0 Å for O and 0.3 Å for Zn", "hse06_gap_eV": 2.52, "r2scan_rvv10_gap_without_spin_orbit_coupling_eV": 1.19, "spin_orbit_coupling_included": true, "bare_ionisation_energy_eV": 7.07, "bare_electron_affinity_eV": 4.55}, "film": {"formula": "Nb2C", "space_group": "Pnma", "lattice_lengths_A": [10.951, 3.088, 4.964], "face": "(100)", "cells_in_the_ending": 1, "outer_planes_before_relaxing": "Nb, C at 0.9 Å, Nb at 1.7 Å, Nb at 2.7 Å", "on_the_relaxed_bare_face": "each element's outermost atom lies at a depth of 0.0 Å for Nb and 0.5 Å for C", "note": "The lattice lengths are the unstrained crystal's, and the bare levels the strained film's.", "bare_work_function_eV": 3.27}, "fit": "1 cell of Nb₂C(100) on 1 of ZnO(10-10), with [010] along [1-210], in 16.8 Å² and 50 atoms; the film is strained by +4.8% and +4.7% in the plane and −4.3% along its normal", "values": {"electron_barrier_eV": -0.07, "hole_barrier_eV": 2.59, "work_of_separation_J_per_m2": 3.21, "shortest_distance_across_A": 1.97, "interface_dipole_eV": -1.21}, "standard_errors": {"work_of_separation_J_per_m2": 0.02, "electron_barrier_eV": 0.2, "hole_barrier_eV": 0.2, "interface_dipole_eV": 0.21}, "definitions": {"electron_barrier_eV": "The substrate's conduction edge less the Fermi level.", "hole_barrier_eV": "The Fermi level less the substrate's valence edge.", "work_of_separation_J_per_m2": "The energy to part the interface into two relaxed slabs, with the film still strained.", "shortest_distance_across_A": "The shortest distance between an atom of the substrate and one of the film.", "interface_dipole_eV": "How far joining raises the film's levels against the substrate's, from where a common vacuum level puts them.", "standard_errors": "Rough allowances for tied endings, a field in a slab, charge in r²SCAN's bands or a semimetal's gap on the k-mesh. They aren't statistical, and leave out the method's own error."}, "search": ["the learned potential PET-MAD, with D3's dispersion, relaxed 32 placings of 2 pairs of endings, and has a work of separation of 3.36 J/m² for this one", "ZnO ends, before relaxing and in one cell of its face, in ZnO, ZnO at 0.9 Å, ZnO at 2.8 Å", "Nb₂C ends, before relaxing and in one cell of its face, in Nb, C at 0.9 Å, Nb at 1.7 Å, Nb at 2.7 Å"], "other_endings": ["in the same DFT with Nb₂C ending in another arrangement of the same planes, which ranks 0.18 J/m² behind: electron barrier −0.10 eV, hole barrier 2.62 eV, dipole −1.32 eV and work of separation 3.18 J/m², with a bare work function of 3.13 eV for Nb₂C and Nb–O nearest across (its joined cell's furthest atom, of Zn, moved 0.31 Å; less sure, for charge in r²SCAN's own bands and a negative barrier)", "another pair of endings ties with the first, in this ranking or in the potential's alone, so its values could have come first"], "bonding": "shortest distance across 1.97 Å (Nb–O, the film's atom first); contacts within 1.17 times their covalent radii and 0.7 Å of both atoms' shortest: Nb–O 5.9 per nm² at 1.97 Å, Nb–Zn 5.9 per nm² at 2.90 Å", "structure": {"cell_A": [[3.232, 0.0, 0.0], [0.0, 5.202, 0.0], [0.0, 0.0, 50.4]], "symbols": "Zn O Zn O Zn O Zn O Zn O Zn O Zn O Zn O Zn O Zn O Zn O Zn O Zn O Zn O Zn O Zn O Nb C Nb Nb C Nb Nb C Nb Nb C Nb Nb C Nb Nb C Nb", "substrate_atoms": 32, "positions_from_the_learned_potential_A": [[1.61, 5.03, 7.21], [1.61, 3.22, 6.88], [3.23, 2.61, 7.68], [3.23, 0.64, 7.81], [3.23, 5.19, 9.71], [3.23, 3.23, 9.64], [1.62, 2.62, 10.56], [1.61, 0.64, 10.59], [1.62, 0.0, 12.44], [1.62, 3.23, 12.44], [3.23, 2.6, 13.38], [3.23, 0.63, 13.38], [3.23, 0.0, 15.24], [3.23, 3.23, 15.24], [1.62, 2.6, 16.18], [1.62, 0.63, 16.18], [1.62, 0.0, 18.04], [1.62, 3.23, 18.04], [3.23, 2.6, 18.97], [3.23, 0.63, 18.97], [3.23, 0.0, 20.84], [3.23, 3.23, 20.84], [1.62, 2.6, 21.77], [1.62, 0.63, 21.77], [1.62, 5.16, 23.59], [1.62, 3.19, 23.68], [0.0, 2.57, 24.61], [3.23, 0.6, 24.51], [0.0, 5.09, 26.29], [0.01, 3.17, 26.51], [1.62, 2.71, 27.63], [1.62, 0.62, 27.17], [0.0, 2.9, 43.52], [1.62, 1.63, 43.0], [0.0, 0.33, 42.18], [1.62, 3.02, 41.13], [3.23, 4.36, 40.33], [1.62, 0.4, 39.47], [3.23, 3.08, 38.59], [1.61, 4.32, 37.69], [3.23, 0.36, 36.82], [1.61, 2.97, 35.95], [3.23, 1.71, 35.08], [1.61, 0.47, 34.18], [3.23, 2.99, 33.29], [1.61, 1.75, 32.43], [3.23, 0.43, 31.66], [1.61, 2.95, 30.57], [0.0, 4.28, 29.81], [1.62, 0.28, 29.11]], "relaxed_positions_A": [[1.61, 5.03, 7.21], [1.61, 3.22, 6.88], [3.23, 2.61, 7.68], [3.23, 0.64, 7.81], [3.23, 5.19, 9.71], [3.23, 3.23, 9.64], [1.62, 2.62, 10.56], [1.61, 0.64, 10.59], [1.62, 0.0, 12.44], [1.62, 3.23, 12.44], [3.23, 2.6, 13.38], [3.23, 0.63, 13.38], [3.23, 0.0, 15.24], [3.23, 3.23, 15.24], [1.62, 2.6, 16.18], [1.62, 0.63, 16.18], [1.62, 0.0, 18.04], [1.62, 3.23, 18.04], [3.23, 2.6, 18.97], [3.23, 0.63, 18.97], [3.23, 0.0, 20.84], [3.23, 3.23, 20.84], [1.62, 2.6, 21.77], [1.62, 0.63, 21.77], [1.62, 5.16, 23.6], [1.62, 3.2, 23.67], [0.0, 2.58, 24.64], [3.23, 0.61, 24.5], [0.0, 5.12, 26.29], [0.0, 3.19, 26.51], [1.62, 2.74, 27.67], [1.62, 0.67, 27.16], [0.01, 2.88, 43.56], [1.62, 1.61, 43.05], [0.0, 0.31, 42.22], [1.62, 3.0, 41.18], [3.23, 4.34, 40.38], [1.62, 0.38, 39.52], [3.23, 3.06, 38.63], [1.62, 4.29, 37.73], [3.24, 0.34, 36.87], [1.62, 2.94, 35.99], [3.23, 1.69, 35.13], [1.61, 0.45, 34.23], [3.23, 2.95, 33.33], [1.62, 1.73, 32.44], [3.23, 0.41, 31.66], [1.62, 2.95, 30.56], [-0.0, 4.27, 29.82], [1.62, 0.25, 29.09]], "largest_force_eV_per_A": 0.017}, "notes_on_the_results": {"warnings": ["The Fermi level has reached r²SCAN's own conduction band, whose carriers hold it back, so the barriers are less sure. The edges are read just behind the relaxed atoms.", "A negative barrier's size isn't reliable, since the edges were corrected after the charge had settled, and the k-mesh misses the band's extremum. It means that there is little or no barrier, and that the other is about the gap."]}, "run_times": ["structure search with the learned potential PET-MAD and D3 (50 atoms): 106 s on 16 vCPUs (AMD EPYC).", "r²SCAN+rVV10 potentials and edges of a bulk crystal in our DFT code (4 atoms): 4 s on 16 vCPUs (AMD EPYC).", "HSE06 band edges of a bulk crystal in our DFT code (4 atoms): 13 s on 16 vCPUs (Intel Xeon).", "r²SCAN+rVV10 relaxation of a slab in our DFT code, 5 runs (18 to 50 atoms): 26 to 141 s each on 16 vCPUs (AMD EPYC).", "r²SCAN+rVV10 single point of a slab in our DFT code, 5 runs (18 to 50 atoms): 16 to 162 s each on 16 vCPUs (AMD EPYC, Intel Xeon)."]}